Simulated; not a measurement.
{"subject": "Diffusion of Cl in place of Ni, with one Ni vacancy, along the coincidence interface of NiAl(110) with O-terminated α-quartz SiO2(0001)", "series": ["Vacancies, alone or with a guest, diffusing along the coincidence interface of NiAl(110) with O-terminated α-quartz SiO2(0001), in which the moving element changes", "Diffusion of Cl in place of Ni, with one Ni vacancy, along interfaces of NiAl (CsCl type), in which the liner or cap changes"], "method": "Plane-wave PAW r²SCAN, at a cutoff of 540 eV, with no spin–orbit coupling, zero-point energy, tunnelling or entropy. The periodic cell has 320 sites and one defect, 8.6 Å from its images. Its size is fixed, as are the atoms at its second interface, 12.1 Å away through the NiAl and 10.9 Å on the other side. The perfect crystal's cell has 128 sites, and meshes that are about as dense. A learned potential proposed the defect's forms and the hops between them, some of several atoms at once, from 4.5 Å into the NiAl, where heights are negative, to 1.0 Å beyond the interface. The guest wasn't tried on the sites of the SiO2 or inside that, where it may lie lower. An optimiser of ours then relaxed on r²SCAN's forces the forms that might be lowest, and the forms and saddles of the lowest routes, aiming at 0.03 eV/Å, on 2 k-points and with a Gaussian smearing of 0.25 eV. Those runs had no spin. It passed by those of the host's hops that the potential, corrected by the case's DFT results, put about 0.3 eV or more under their route's top. For some lesser hop it found only a path that stays under the route's top, and no saddle. Hops in which atoms pass from site to site in a ring round the cell, or that take an antisite about half its width from the rest of the defect, were left out. Each relaxed hop was traced from end to end, in steps that move no atom by more than about 1 Å, so a short one may have no points but its ends and its top. No frequencies were calculated. Each energy is a single point on 14 k-points, with a search for lower electronic states, extrapolated from a smearing of 0.15 eV. There the program solves a few k-points and interpolates to the rest, and the search's trials take a coarser mesh. The other methods are such single points on r²SCAN's deciding structures, on 14 k-points, scaled to their own volume of NiAl: PBEsol (510 eV, lengths × 0.9993) and RPBE (510 eV, lengths × 1.0186). Lengths, charges and moments are r²SCAN's. A route is a chain of hops that carries Cl on without end, at least partly along the named direction, and its migration barrier is its highest point over that defect's lowest form. A guest and its vacancy or extra atom travel together, within about half the cell's width, so routes on which they part are left out. Of the host's atoms only Ni was sent from site to site, so forms and routes with antisites weren't sought, though any that turned up count. They could raise or lower the barrier. Each migration barrier counts from the lowest state in its own cell, so where the interface binds the mover it can have a higher one than the crystal and still carry more.", "known_errors": "In random cases without a gap, a second search, twice as hard and on another potential, changed the easiest direction's value by 0.03 eV on average (2% of the mean value), and by over 0.1 eV in 4 of 32, and the other direction's by 0.02 eV on average (1% of the mean value), and by over 0.1 eV in 3 of 32. In tests, mostly of metals' grain boundaries, a new search in a cell of about twice the area changed the easiest direction's value by 0.15 eV on average (8% of the mean value), and by over 0.1 eV in 7 of 12, and the other direction's by 0.13 eV on average (6% of the mean value), and by over 0.1 eV in 3 of 11. One ordered boundary or interface at 0 K isn't a real one, which is more disordered and has many routes. ", "lab_check": "This sort missed its lab check, of activation energies along wires' interfaces. Differences between liners or caps were off by 0.39 eV, or 128% of their measured size. Real liners and caps are often amorphous, and ours are crystals.", "clean_interface": {"method": "r²SCAN", "surface_cells_of_wire_and_partner": [15, 8], "angle_between_their_shortest_lattice_vectors_deg": 30.0, "wire_strain_percent": 0, "partner_principal_strains_percent": [2.9, 0.8], "wire_thickness_A": 12.1, "partner_thickness_A": 10.9, "wire_atoms_in_a_full_layer": 30, "wire_atoms_added_at_the_interface": 4, "wires_outer_layers": [{"atoms": 5, "spacing_from_the_partners_first_layer_A": 0.46}, {"atoms": 29, "spacing_from_the_partners_first_layer_A": 2.39}], "pairs_across_the_interface": {"Al-O": {"shortest_A": 1.72, "within_2.24_A": {"pairs_per_nm2": 14.4, "mean_A": 1.88}}, "Al-Si": {"shortest_A": 2.82}, "Ni-O": {"shortest_A": 2.18, "within_2.28_A": {"pairs_per_nm2": 1.1, "mean_A": 2.21}}, "Ni-Si": {"shortest_A": 3.21}}, "work_of_separation_J_m2": 5.68, "parted_face": "The faces keep the interface's own arrangement or number of atoms, so they aren't both perfect.", "work_of_adhesion_against_a_perfect_face_J_m2": 5.0, "work_of_parting_one_layer_within_the_wire_J_m2": 3.37, "bonds_that_the_partners_bare_face_formed_A": {"O-O": [1.44, 1.61, 1.61, 1.61, 1.61, 1.62, 1.62]}, "partner": "Every layer of it has distorted, by 0.31 to 1.19 Å.", "found_by": "learned potentials' searches over translations and the number of the wire's formula units, with the lowest forms relaxed in r²SCAN. The orientation and termination were chosen, and the interface was kept sharp.", "antisites": "The clean interface already has Ni on sites of the crystal's Al (1.3 to 1.6 Å from the plane). Sites here are named by their atoms in the clean cell. So a guest or vacancy in such an atom's place is really on the other sublattice, and its binding includes that antisite's removal, while the other element in its place restores the crystal's order."}, "doubts": ["Some of these results are doubtful; see the notes after them."], "in_the_perfect_crystal": [{"defect": "Cl in place of Ni, with one Ni vacancy", "searched": {"PET-MAD": {"starts": 20, "forms": 4, "paths": 14}, "r²SCAN": {"forms": 2, "paths": 1}}, "forms": [{"form": "A", "Cl": {"neighbours_A": {"Al": [2.33, 2.33, 2.34, 2.34]}, "next_atom_beyond_those_A": 3.0, "Voronoi_volume_A3": 14.9, "from_the_nearest_Ni_site_A": 0.77, "Bader_charge_e": -1.24}, "emptiest_Ni_site_before_it_was_emptied": {"neighbours_A": {"Al": [2.48, 2.48, 2.48, 2.48, 2.48, 2.48, 2.48, 2.48], "Ni": [2.86, 2.86, 2.86, 2.86, 2.86, 2.86]}, "next_atom_beyond_those_A": 4.05, "Voronoi_volume_A3": 11.7}, "nearest_atom_to_that_site_now_A": 2.09, "Cl_to_that_A": 2.09, "over_the_lowest_form_eV": {"r²SCAN": 0.0}}, {"form": "B", "Cl": {"neighbours_A": {"Al": [2.41, 2.44, 2.58, 2.58, 2.61, 2.61, 2.78, 2.81], "Ni": [2.82, 2.83, 2.95, 3.0, 3.14, 3.15]}, "next_atom_beyond_those_A": 3.77, "Voronoi_volume_A3": 13.3, "from_the_nearest_Ni_site_A": 0.26, "Bader_charge_e": -1.2}, "emptiest_Ni_site_before_it_was_emptied": {"neighbours_A": {"Al": [2.48, 2.48, 2.48, 2.48, 2.48, 2.48, 2.48, 2.48], "Ni": [2.86, 2.86, 2.86, 2.86, 2.86, 2.86]}, "next_atom_beyond_those_A": 4.05, "Voronoi_volume_A3": 11.7}, "nearest_atom_to_that_site_now_A": 2.33, "Cl_to_that_A": 4.31, "over_the_lowest_form_eV": {"r²SCAN": 0.52}}], "main_hops": [{"hop": 1, "between_forms": ["A", "B"], "atoms_that_move_A": [["Ni", 2.96], ["Cl", 0.97]], "Cl_at_the_top": {"neighbours_A": {"Al": [2.29, 2.31]}, "next_atom_beyond_those_A": 2.54, "Voronoi_volume_A3": 13.9}, "top_over_its_two_ends_eV": {"r²SCAN": [3.03, 2.51]}, "top_over_the_lowest_form_eV": {"r²SCAN": 3.03}}], "lowest_route_in_any_direction": {"hops_in_a_repeat": 5, "repeat_A": 2.86, "highest_hop": 1, "migration_barrier_eV": {"r²SCAN": 3.03, "PBEsol": 2.79, "RPBE": 2.58}}}], "at_the_interface": [{"defect": "Cl in place of Ni, with one Ni vacancy", "searched": {"PET-MAD": {"starts": 292, "forms": 291, "paths": 205}, "r²SCAN": {"forms": 20, "paths": 11, "further_tops_looked_at": 6}}, "forms": [{"form": "A", "Cl": {"height_A": -0.46, "neighbours_A": {"Ni": [2.28], "Al": [2.37]}, "next_atom_beyond_those_A": 2.74, "Voronoi_volume_A3": 20.0, "from_the_nearest_Ni_site_A": 1.68}, "emptiest_Ni_site_before_it_was_emptied": {"height_A": -1.39, "neighbours_A": {"O": [2.24], "Al": [2.38, 2.42, 2.42, 2.52, 2.64, 2.71], "Ni": [2.67, 2.75]}, "next_atom_beyond_those_A": 2.9, "Voronoi_volume_A3": 13.5}, "nearest_atom_to_that_site_now_A": 2.34, "Cl_to_that_A": 4.27, "host_atoms_well_off_their_sites": 1, "over_the_lowest_form_eV": {"r²SCAN": 0.0}}, {"form": "B", "Cl": {"height_A": -0.44, "neighbours_A": {"Ni": [2.25], "Al": [2.37]}, "next_atom_beyond_those_A": 2.8, "Voronoi_volume_A3": 19.2, "from_the_nearest_Ni_site_A": 1.56}, "emptiest_Ni_site_before_it_was_emptied": {"height_A": -1.39, "neighbours_A": {"O": [2.24], "Al": [2.38, 2.42, 2.42, 2.52, 2.64, 2.71], "Ni": [2.67, 2.75]}, "next_atom_beyond_those_A": 2.9, "Voronoi_volume_A3": 13.5}, "nearest_atom_to_that_site_now_A": 2.32, "Cl_to_that_A": 4.08, "host_atoms_well_off_their_sites": 1, "over_the_lowest_form_eV": {"r²SCAN": 0.02}}, {"form": "C", "Cl": {"height_A": -0.18, "neighbours_A": {"Al": [2.22, 2.38]}, "next_atom_beyond_those_A": 2.73, "Voronoi_volume_A3": 19.0, "from_the_nearest_Ni_site_A": 1.41}, "emptiest_Ni_site_before_it_was_emptied": {"height_A": -1.55, "neighbours_A": {"Al": [2.29, 2.31, 2.48, 2.52, 2.61], "Ni": [2.48, 2.59, 2.74]}, "next_atom_beyond_those_A": 2.88, "Voronoi_volume_A3": 14.7}, "nearest_atom_to_that_site_now_A": 2.16, "Cl_to_that_A": 3.07, "host_atoms_well_off_their_sites": 1, "over_the_lowest_form_eV": {"r²SCAN": 0.08}}, {"form": "D", "Cl": {"height_A": 0.31, "neighbours_A": {"Ni": [2.21], "Al": [2.23]}, "next_atom_beyond_those_A": 2.85, "Voronoi_volume_A3": 20.5, "from_the_nearest_Ni_site_A": 2.17}, "emptiest_Ni_site_before_it_was_emptied": {"height_A": -1.73, "neighbours_A": {"Al": [2.33, 2.33, 2.39, 2.4, 2.44], "Ni": [2.43, 2.45, 2.62, 2.66, 2.87, 2.93], "O": [2.98]}, "next_atom_beyond_those_A": 3.53, "Voronoi_volume_A3": 11.6}, "nearest_atom_to_that_site_now_A": 2.09, "Cl_to_that_A": 5.41, "over_the_lowest_form_eV": {"r²SCAN": 0.8}}, {"form": "E", "Cl": {"height_A": -1.12, "neighbours_A": {"Al": [2.28], "Ni": [2.37, 2.44]}, "next_atom_beyond_those_A": 2.87, "Voronoi_volume_A3": 19.4, "from_the_nearest_Ni_site_A": 1.27}, "emptiest_Ni_site_before_it_was_emptied": {"height_A": -1.39, "neighbours_A": {"O": [2.24], "Al": [2.38, 2.42, 2.42, 2.52, 2.64, 2.71], "Ni": [2.67, 2.75]}, "next_atom_beyond_those_A": 2.9, "Voronoi_volume_A3": 13.5}, "nearest_atom_to_that_site_now_A": 2.37, "Cl_to_that_A": 3.7, "host_atoms_well_off_their_sites": 3, "over_the_lowest_form_eV": {"r²SCAN": 1.09}}, {"form": "F", "Cl": {"height_A": -0.08, "neighbours_A": {"Ni": [2.2, 2.37], "Al": [2.46]}, "next_atom_beyond_those_A": 2.82, "Voronoi_volume_A3": 18.5, "from_the_nearest_Ni_site_A": 1.93}, "emptiest_Ni_site_before_it_was_emptied": {"height_A": -3.21, "neighbours_A": {"Al": [2.44, 2.45, 2.48, 2.53, 2.55, 2.56, 2.63, 2.66], "Ni": [2.69, 2.72, 2.75, 2.79, 2.92]}, "next_atom_beyond_those_A": 3.18, "Voronoi_volume_A3": 12.1}, "nearest_atom_to_that_site_now_A": 2.18, "Cl_to_that_A": 5.45, "over_the_lowest_form_eV": {"r²SCAN": 1.93}}, {"form": "G", "Cl": {"height_A": -1.39, "neighbours_A": {"Al": [2.34, 2.47, 2.67], "Ni": [2.49], "O": [2.66]}, "next_atom_beyond_those_A": 2.97, "Voronoi_volume_A3": 18.0, "from_the_nearest_Ni_site_A": 1.05}, "emptiest_Ni_site_before_it_was_emptied": {"height_A": -1.65, "neighbours_A": {"Ni": [2.37, 2.41, 2.43, 2.45, 2.48], "Al": [2.47, 2.57, 2.69, 2.8, 2.83]}, "next_atom_beyond_those_A": 3.46, "Voronoi_volume_A3": 14.8}, "nearest_atom_to_that_site_now_A": 2.21, "Cl_to_that_A": 4.0, "host_atoms_well_off_their_sites": 2, "over_the_lowest_form_eV": {"r²SCAN": 2.33}}], "main_hops": [{"hop": 1, "between_forms": ["E", "G"], "atoms_that_move_A": [["Cl", 2.85]], "Cl_at_the_top": {"height_A": -1.58, "neighbours_A": {"Al": [2.22, 2.33], "Ni": [2.53, 2.74], "O": [2.69, 2.85]}, "next_atom_beyond_those_A": 3.18, "Voronoi_volume_A3": 19.3}, "top_over_its_two_ends_eV": {"r²SCAN": [1.41, 0.17]}, "top_over_the_lowest_form_eV": {"r²SCAN": 2.5}}, {"hop": 2, "between_forms": ["one that isn't listed", "F"], "atoms_that_move_A": [["Ni", 2.82]], "Ni_at_the_top": {"height_A": -1.82, "neighbours_A": {"Al": [2.31, 2.39, 2.43, 2.43], "O": [2.47]}, "next_atom_beyond_those_A": 3.1, "Voronoi_volume_A3": 16.9}, "top_over_the_lowest_form_eV": {"r²SCAN": 2.68}}, {"hop": 3, "between_forms": ["D", "F"], "atoms_that_move_A": [["Ni", 2.71], ["Ni", 2.36], ["Cl", 0.97]], "Cl_at_the_top": {"height_A": 0.21, "neighbours_A": {"Al": [2.22], "Ni": [2.23]}, "next_atom_beyond_those_A": 2.85, "Voronoi_volume_A3": 20.2}, "top_over_its_two_ends_eV": {"r²SCAN": [1.94, 0.82]}, "top_over_the_lowest_form_eV": {"r²SCAN": 2.74}}], "lowest_route_along_[001]": {"hops_in_a_repeat": 18, "repeat_A": {"[001]": 8.59, "[1-10]": 0.0}, "highest_hop": 3, "migration_barrier_eV": {"r²SCAN": 2.74, "PBEsol": 2.84, "RPBE": 2.41}}, "lowest_route_along_[1-10]": "None was finished."}], "result": {"in the perfect crystal": {"migration_barrier_eV": {"r²SCAN": 3.03, "PBEsol": 2.79, "RPBE": 2.58}}, "along [001]": {"migration_barrier_eV": {"r²SCAN": 2.74, "PBEsol": 2.84, "RPBE": 2.41}}, "segregation_energy_eV_negative_if_bound": {"r²SCAN": -5.92, "PBEsol": -5.26, "RPBE": -5.29}, "easiest_top_over_the_lowest_state_in_the_perfect_crystal_eV": {"r²SCAN": -3.18, "PBEsol": -2.41, "RPBE": -2.88}, "easiest_direction_less_the_perfect_crystal_eV": {"r²SCAN": -0.28, "PBEsol": 0.05, "RPBE": -0.17}, "agreement": "In r²SCAN and RPBE the migration barrier is lower along the interface. In PBEsol the difference is within 0.05 eV of zero. They span 0.33 eV, or 118% of the largest.", "with_the_segregation_energy_counted": {"about": "That difference plus the segregation energy is the change in the activation energy of the flux that this defect carries, while it's dilute and in equilibrium with the perfect crystal. A strongly bound one soon fills its sites, and then gains less. Another defect may carry more.", "easiest_direction_less_the_perfect_crystal_eV": {"r²SCAN": -6.2, "PBEsol": -5.21, "RPBE": -5.47}, "agreement": "The methods agree on the sign. In r²SCAN, PBEsol and RPBE that flux has a lower activation energy along the interface. They span 0.99 eV, or 16% of the largest."}, "log10_rates": {"about": "The common logarithm of (kT/h) exp(−E/kT), per second, with that migration barrier as E. The prefactor is assumed, and entropies and correlation are left out, so it may be off by a few powers of ten. It's for a defect that is already there.", "at_100_C": {"easiest direction": {"r²SCAN": -24.1, "PBEsol": -25.5, "RPBE": -19.7, "spread": 5.8}, "perfect crystal": {"r²SCAN": -28.0, "PBEsol": -24.8, "RPBE": -22.0, "spread": 6.0}}, "at_400_C": {"easiest direction": {"r²SCAN": -7.4, "PBEsol": -8.1, "RPBE": -4.9, "spread": 3.2}, "perfect crystal": {"r²SCAN": -9.5, "PBEsol": -7.7, "RPBE": -6.2, "spread": 3.3}}}}, "structures": {"of": "Cl in place of Ni, with one Ni vacancy, at the interface, relaxed in r²SCAN", "cell_A": [[8.5906, 0.0, 0.0], [0.0, 20.2483, 0.0], [-0.2055, -1.1179, 22.9978]], "interface_at_z_A": 11.5, "symbols": "Al Al Al Al Al Al Al Al Al Al Al Al Al Al Al Si Si Si Si Si Si Si Si O O O O O O O O O O O O O O O O Ni Ni Ni Ni Ni Ni Ni Ni Ni Ni Ni Ni Ni Ni Ni Al Al Al Al Al Al Al Al Al Al Al Al Al Al Al Al Al Al Al Al Al Al Al Al Al Al Al Al Al Al Al Al Al Al Al Al Al Al Al Al Al Al Al Al Al Al Al Al Al Al Al Al Al Al Al Al Al Al Al Al Al Al Al Al Al Al Al Al Al Al Al Al Al Al Al O O O O O O O O O O O O O O O O Si Si Si Si Si Si Si Si O O O O O O O O O O O O O O O O Si Si Si Si Si Si Si Si O O O O O O O O O O O O O O O O Si Si Si Si Si Si Si Si O O O O O O O O O O O O O O O O Si Si Si Si Si Si Si Si O O O O O O O O O O O O O O O O Al Al Ni Ni Ni Ni Ni Ni Ni Ni Ni Ni Ni Ni Ni Ni Ni Ni Ni Ni Ni Ni Ni Ni Ni Ni Ni Ni Ni Ni Ni Ni Ni Ni Ni Ni Ni Ni Ni Ni Ni Ni Ni Ni Ni Ni Ni Ni Ni Ni Ni Ni Ni Ni Ni Ni Ni Ni Ni Ni Ni Ni Ni Ni Ni Ni Ni Ni Ni Ni Ni Ni Ni Ni Ni Ni Ni Cl", "lowest_form_A": [[0.32, 1.73, 0.01], [-0.1, 4.44, 22.55], [0.33, 8.46, 22.94], [0.19, 12.48, 23.0], [0.07, 16.78, 22.88], [2.83, 0.67, 22.97], [3.29, 5.0, 22.6], [2.36, 9.73, 21.54], [2.89, 12.56, 22.99], [3.01, 16.68, 22.89], [5.64, 0.66, 22.92], [6.07, 5.73, 0.18], [5.98, 9.55, 0.02], [5.87, 12.32, 22.56], [5.81, 16.92, 22.61], [6.15, -0.82, 20.42], [6.05, 14.71, 20.44], [5.92, 9.85, 20.38], [5.83, 4.63, 20.53], [1.69, 17.09, 20.41], [1.72, 12.2, 20.11], [1.8, 7.1, 20.4], [1.35, 2.23, 20.61], [6.41, 18.18, 21.43], [6.56, 13.49, 21.38], [6.09, 8.53, 21.29], [6.87, 3.85, 21.57], [2.34, 15.92, 21.35], [2.2, 10.68, 20.13], [2.33, 6.0, 21.45], [1.42, 0.97, 21.67], [5.23, 15.69, 21.45], [5.42, 11.06, 21.35], [4.89, 5.3, 21.72], [5.48, 0.41, 21.19], [1.46, 12.82, 21.64], [1.16, 8.38, 21.2], [1.01, 3.58, 21.42], [0.73, 17.83, 21.5], [7.41, 20.07, 0.19], [7.31, 3.6, 0.29], [7.67, 7.64, 0.39], [7.73, 11.6, 0.33], [7.57, 15.77, 0.08], [1.77, 19.88, 0.2], [2.13, 4.27, 0.26], [1.57, 7.4, 0.3], [1.76, 11.62, 0.53], [1.49, 14.75, 22.98], [4.41, 19.92, 0.24], [4.51, 3.78, 0.38], [3.17, 9.55, 0.44], [4.38, 11.6, 0.14], [4.62, 15.63, 0.08], [0.37, 3.66, 2.02], [0.38, 7.71, 2.26], [0.29, 11.73, 2.32], [0.33, 15.74, 1.96], [0.27, 19.83, 2.04], [3.12, 3.6, 2.24], [3.2, 7.74, 2.05], [3.27, 11.7, 2.25], [3.18, 15.75, 1.94], [3.12, 19.82, 2.11], [6.01, 3.67, 2.19], [6.02, 7.66, 2.08], [6.05, 11.72, 2.07], [6.06, 15.76, 1.97], [6.0, 19.87, 2.05], [0.32, 5.67, 4.14], [0.3, 9.72, 4.21], [0.31, 13.76, 4.13], [0.28, 17.78, 3.9], [0.29, 1.61, 4.06], [3.17, 5.66, 4.16], [3.23, 9.71, 4.19], [3.22, 13.76, 4.09], [3.18, 17.78, 3.93], [3.14, 1.6, 4.11], [6.05, 5.65, 4.1], [6.08, 9.71, 4.16], [6.04, 13.77, 4.06], [6.05, 17.8, 3.94], [6.04, 1.61, 4.08], [0.32, 7.71, 6.15], [0.34, 11.76, 6.25], [0.35, 15.77, 6.03], [0.29, 19.84, 6.08], [0.31, 3.66, 6.18], [3.22, 7.69, 6.14], [3.22, 11.76, 6.26], [3.15, 15.79, 6.01], [3.14, 19.85, 6.05], [3.13, 3.64, 6.14], [6.04, 7.69, 6.12], [6.05, 11.78, 6.25], [6.04, 15.78, 6.02], [6.05, 19.84, 6.03], [6.08, 3.64, 6.15], [0.34, 9.68, 8.15], [0.35, 13.78, 8.25], [0.36, 17.85, 7.99], [0.29, 1.62, 8.18], [0.3, 5.72, 8.22], [3.24, 9.74, 8.19], [3.21, 13.82, 8.26], [3.09, 17.83, 7.93], [3.15, 1.62, 8.05], [3.17, 5.67, 8.12], [6.07, 9.73, 8.13], [6.06, 13.87, 8.3], [6.04, 17.78, 7.89], [6.05, 1.59, 8.08], [6.09, 5.66, 8.1], [0.34, 11.5, 10.22], [0.23, 16.06, 10.21], [0.1, -0.35, 10.33], [0.4, 3.61, 10.6], [0.93, 8.06, 12.2], [3.29, 11.55, 10.45], [3.4, 16.38, 11.18], [3.33, -0.39, 10.13], [3.25, 3.7, 10.49], [3.17, 7.67, 10.44], [6.2, 11.64, 10.4], [5.97, 17.77, 11.66], [5.58, 1.08, 11.95], [5.98, 3.64, 10.04], [6.08, 7.64, 10.22], [4.4, 17.28, 12.51], [3.8, 12.44, 11.85], [4.97, 6.83, 13.16], [4.44, 1.68, 13.12], [0.1, 15.44, 11.84], [0.45, 9.47, 13.06], [0.64, 4.19, 12.3], [0.21, -0.41, 12.27], [7.07, 17.34, 12.92], [7.76, 11.44, 11.65], [7.05, 5.56, 12.29], [7.09, 1.52, 12.71], [3.03, 14.93, 12.07], [2.75, 7.94, 12.3], [3.64, 4.12, 12.27], [2.65, 19.19, 13.09], [8.11, 16.15, 13.14], [8.11, 10.76, 13.14], [8.33, 5.18, 13.17], [8.23, 0.66, 13.4], [3.61, 13.67, 12.88], [3.8, 7.79, 13.56], [4.01, 3.13, 13.52], [3.88, 18.34, 13.64], [5.16, 19.29, 13.9], [4.95, 14.21, 13.68], [4.35, 9.23, 14.04], [5.28, 4.15, 13.96], [0.87, 17.14, 13.68], [0.24, 11.94, 13.98], [0.59, 6.6, 13.69], [0.78, 1.64, 13.96], [7.5, 15.08, 14.19], [6.7, 10.35, 13.8], [7.79, 4.57, 14.59], [7.61, -0.22, 14.63], [2.66, 13.02, 14.05], [2.96, 7.11, 14.76], [2.93, 3.03, 14.71], [3.31, 17.45, 14.88], [6.13, -0.62, 15.16], [6.06, 14.56, 14.79], [5.69, 9.66, 14.84], [6.31, 4.4, 15.23], [1.73, 17.2, 15.14], [1.57, 12.19, 14.88], [1.43, 6.9, 15.16], [1.73, 2.05, 15.2], [6.17, 18.32, 16.05], [6.34, 13.21, 15.63], [6.32, 8.34, 15.58], [6.22, 3.13, 16.18], [1.45, 15.76, 15.74], [1.98, 10.73, 15.49], [1.37, 5.61, 16.1], [2.22, 0.66, 15.84], [5.55, 15.72, 15.82], [5.32, 10.75, 15.96], [5.84, 5.74, 15.99], [5.46, 0.61, 15.95], [1.23, 13.11, 16.16], [0.93, 8.27, 15.86], [0.97, 2.94, 16.33], [1.18, 18.42, 16.04], [5.78, 16.95, 16.82], [5.75, 12.13, 16.67], [6.07, 7.19, 16.68], [5.68, 1.82, 16.97], [1.44, 14.56, 16.82], [1.52, 9.62, 16.58], [1.23, 4.33, 17.1], [1.71, -0.51, 16.83], [4.41, 17.15, 17.68], [4.4, 12.65, 17.38], [4.78, 7.51, 17.58], [4.26, 2.18, 17.66], [0.13, 14.72, 17.74], [0.34, 10.2, 17.52], [-0.12, 4.62, 17.97], [0.46, 0.03, 17.68], [7.06, 16.75, 17.78], [6.89, 11.88, 17.75], [7.4, 7.05, 17.61], [6.78, 1.4, 18.05], [2.84, 14.71, 17.62], [2.82, 9.24, 17.45], [2.58, 4.2, 18.02], [2.99, -0.88, 17.73], [8.13, 15.92, 18.62], [8.05, 11.11, 18.54], [7.96, 5.98, 18.68], [8.06, 0.72, 18.75], [3.84, 13.73, 18.43], [3.87, 8.54, 18.45], [3.61, 3.16, 18.75], [3.88, 18.36, 18.62], [5.21, 19.07, 19.16], [5.13, 14.42, 19.14], [4.82, 9.6, 19.2], [4.85, 3.89, 19.5], [0.82, 16.79, 19.08], [0.37, 12.26, 19.24], [0.65, 6.57, 19.43], [0.22, 1.93, 19.51], [7.42, 15.39, 19.96], [7.35, 10.19, 19.67], [6.75, 5.65, 19.7], [7.6, -0.4, 19.8], [2.94, 13.1, 19.59], [3.06, 7.68, 19.56], [2.78, 2.33, 19.86], [2.97, 17.92, 19.87], [5.24, 5.37, 12.29], [1.32, 18.43, 12.27], [7.42, 1.66, 1.99], [7.57, 5.66, 2.06], [7.49, 9.67, 2.05], [7.43, 13.74, 1.93], [7.38, 17.82, 1.76], [1.72, 1.57, 2.05], [1.77, 5.71, 2.18], [1.7, 9.73, 2.31], [1.76, 13.71, 2.1], [1.74, 17.77, 1.9], [4.57, 1.61, 2.06], [4.5, 5.68, 2.06], [4.73, 9.72, 2.18], [4.7, 13.74, 1.83], [4.66, 17.8, 1.83], [7.5, 3.63, 4.1], [7.45, 7.67, 4.1], [7.43, 11.77, 4.22], [7.47, 15.77, 3.98], [7.47, 19.82, 4.04], [1.69, 3.64, 4.16], [1.81, 7.7, 4.16], [1.79, 11.74, 4.25], [1.75, 15.76, 3.94], [1.69, 19.82, 4.06], [4.6, 3.62, 4.15], [4.62, 7.66, 4.06], [4.66, 11.74, 4.23], [4.62, 15.79, 3.96], [4.6, 19.81, 4.04], [7.5, 5.68, 6.14], [7.48, 9.75, 6.18], [7.49, 13.77, 6.21], [7.51, 17.78, 5.96], [7.49, 1.62, 6.13], [1.73, 5.7, 6.17], [1.79, 9.73, 6.2], [1.77, 13.76, 6.2], [1.71, 17.81, 5.91], [1.68, 1.62, 6.13], [4.62, 5.64, 6.14], [4.64, 9.73, 6.21], [4.62, 13.78, 6.17], [4.58, 17.84, 5.96], [4.61, 1.64, 6.1], [7.44, 7.69, 8.1], [7.48, 11.78, 8.28], [7.6, 15.81, 8.03], [7.45, 19.86, 8.08], [7.56, 3.66, 8.22], [1.83, 7.72, 8.12], [1.84, 11.82, 8.37], [1.73, 15.79, 8.15], [1.71, 19.87, 8.18], [1.73, 3.66, 8.27], [4.62, 7.69, 8.15], [4.65, 11.81, 8.33], [4.6, 19.84, 7.98], [4.54, 3.64, 8.11], [7.46, 9.52, 9.99], [6.0, 15.87, 9.88], [7.37, 17.92, 9.75], [7.39, 1.69, 10.05], [0.35, 7.62, 10.04], [1.78, 9.66, 10.02], [1.79, 17.9, 10.02], [1.82, 1.63, 10.01], [1.8, 5.66, 10.01], [4.74, 9.67, 10.05], [4.5, 15.83, 7.97], [5.92, 19.82, 10.15], [4.58, 1.68, 9.91], [4.66, 5.71, 9.95], [4.59, 17.82, 9.69], [7.42, 5.61, 10.13], [6.23, 13.93, 11.04]], "top_of_the_easiest_route_A": [[0.32, 1.73, 0.01], [-0.1, 4.44, 22.55], [0.33, 8.46, 22.94], [0.19, 12.48, 23.0], [0.07, 16.78, 22.88], [2.83, 0.67, 22.97], [3.29, 5.0, 22.6], [2.36, 9.73, 21.54], [2.89, 12.56, 22.99], [3.01, 16.68, 22.89], [5.64, 0.66, 22.92], [6.07, 5.73, 0.18], [5.98, 9.55, 0.02], [5.87, 12.32, 22.56], [5.81, 16.92, 22.61], [6.15, -0.82, 20.42], [6.05, 14.71, 20.44], [5.92, 9.85, 20.38], [5.83, 4.63, 20.53], [1.69, 17.09, 20.41], [1.72, 12.2, 20.11], [1.8, 7.1, 20.4], [1.35, 2.23, 20.61], [6.41, 18.18, 21.43], [6.56, 13.49, 21.38], [6.09, 8.53, 21.29], [6.87, 3.85, 21.57], [2.34, 15.92, 21.35], [2.2, 10.68, 20.13], [2.33, 6.0, 21.45], [1.42, 0.97, 21.67], [5.23, 15.69, 21.45], [5.42, 11.06, 21.35], [4.89, 5.3, 21.72], [5.48, 0.41, 21.19], [1.46, 12.82, 21.64], [1.16, 8.38, 21.2], [1.01, 3.58, 21.42], [0.73, 17.83, 21.5], [7.41, 20.07, 0.19], [7.31, 3.6, 0.29], [7.67, 7.64, 0.39], [7.73, 11.6, 0.33], [7.57, 15.77, 0.08], [1.77, 19.88, 0.2], [2.13, 4.27, 0.26], [1.57, 7.4, 0.3], [1.76, 11.62, 0.53], [1.49, 14.75, 22.98], [4.41, 19.92, 0.24], [4.51, 3.78, 0.38], [3.17, 9.55, 0.44], [4.38, 11.6, 0.14], [4.62, 15.63, 0.08], [0.37, 3.68, 2.02], [0.38, 7.73, 2.27], [0.28, 11.75, 2.3], [0.33, 15.76, 1.98], [0.27, 19.84, 2.04], [3.12, 3.62, 2.24], [3.2, 7.75, 2.06], [3.28, 11.72, 2.23], [3.19, 15.77, 1.96], [3.12, 19.83, 2.11], [6.0, 3.69, 2.19], [6.01, 7.67, 2.08], [6.05, 11.73, 2.05], [6.04, 15.79, 2.0], [6.01, 19.88, 2.05], [0.32, 5.69, 4.14], [0.28, 9.75, 4.21], [0.28, 13.81, 4.08], [0.26, 17.81, 3.96], [0.29, 1.63, 4.05], [3.17, 5.69, 4.16], [3.23, 9.74, 4.19], [3.23, 13.8, 4.03], [3.19, 17.82, 3.96], [3.14, 1.63, 4.11], [6.04, 5.68, 4.11], [6.08, 9.73, 4.16], [6.04, 13.81, 4.01], [6.04, 17.84, 3.98], [6.04, 1.64, 4.07], [0.31, 7.76, 6.16], [0.33, 11.81, 6.2], [0.34, 15.83, 6.03], [0.29, 19.86, 6.08], [0.31, 3.71, 6.18], [3.22, 7.74, 6.16], [3.2, 11.77, 6.17], [3.17, 15.84, 6.19], [3.13, 19.91, 6.04], [3.12, 3.7, 6.15], [6.04, 7.73, 6.14], [6.06, 11.81, 6.2], [6.01, 15.84, 6.06], [6.06, 19.88, 6.03], [6.08, 3.69, 6.14], [0.31, 9.79, 8.18], [0.44, 13.94, 8.09], [0.43, 17.78, 7.96], [0.29, 1.66, 8.17], [0.29, 5.77, 8.22], [3.21, 9.77, 8.16], [3.21, 13.78, 8.09], [3.14, 17.96, 8.03], [3.13, 1.68, 8.04], [3.17, 5.72, 8.16], [6.09, 9.78, 8.17], [5.9, 13.96, 8.16], [5.86, 17.86, 8.14], [6.07, 1.63, 8.06], [6.1, 5.72, 8.11], [0.36, 11.95, 10.24], [0.37, 15.97, 10.24], [0.06, -0.31, 10.34], [0.39, 3.64, 10.59], [1.0, 7.85, 12.27], [3.23, 11.74, 10.38], [3.19, 16.36, 11.24], [3.34, -0.39, 10.09], [3.26, 3.74, 10.46], [3.17, 7.72, 10.41], [6.03, 11.73, 10.17], [5.92, 17.87, 11.46], [5.55, 1.02, 11.92], [5.99, 3.69, 10.04], [6.11, 7.77, 10.23], [4.32, 17.42, 12.27], [3.69, 12.66, 11.79], [5.01, 6.77, 13.22], [4.38, 1.65, 13.04], [-0.0, 15.52, 11.9], [0.64, 9.2, 13.28], [0.65, 4.11, 12.32], [0.17, -0.34, 12.26], [6.95, 17.43, 12.8], [8.28, 10.94, 11.57], [7.08, 5.52, 12.32], [7.01, 1.54, 12.72], [2.79, 15.04, 12.34], [2.82, 7.85, 12.27], [3.64, 4.12, 12.26], [2.59, 19.24, 13.12], [7.99, 16.28, 13.15], [8.34, 10.51, 13.15], [8.35, 5.09, 13.2], [8.17, 0.69, 13.41], [3.52, 13.75, 12.97], [3.85, 7.78, 13.55], [3.99, 3.11, 13.49], [3.84, 18.36, 13.54], [5.11, 19.29, 13.88], [4.86, 14.36, 13.71], [4.43, 9.23, 13.96], [5.29, 4.09, 13.95], [0.75, 17.25, 13.71], [0.35, 11.8, 13.94], [0.65, 6.5, 13.71], [0.71, 1.67, 13.99], [7.39, 15.25, 14.24], [6.86, 10.19, 13.72], [7.79, 4.51, 14.62], [7.56, -0.23, 14.62], [2.75, 12.93, 14.15], [2.97, 7.18, 14.77], [2.91, 3.0, 14.68], [3.3, 17.36, 14.71], [6.09, -0.65, 15.14], [6.0, 14.62, 14.83], [5.78, 9.62, 14.77], [6.3, 4.35, 15.23], [1.73, 17.17, 15.09], [1.6, 12.12, 14.92], [1.46, 6.88, 15.19], [1.71, 2.03, 15.2], [6.14, 18.26, 16.0], [6.32, 13.22, 15.56], [6.32, 8.3, 15.57], [6.2, 3.08, 16.18], [1.47, 15.71, 15.66], [2.02, 10.68, 15.57], [1.43, 5.57, 16.11], [2.21, 0.63, 15.81], [5.48, 15.67, 15.95], [5.41, 10.75, 15.85], [5.84, 5.69, 15.99], [5.43, 0.56, 15.97], [1.16, 13.09, 16.14], [0.93, 8.2, 15.94], [1.0, 2.91, 16.36], [1.28, 18.36, 16.07], [5.74, 16.96, 16.86], [5.78, 12.12, 16.61], [6.07, 7.15, 16.67], [5.67, 1.78, 16.98], [1.42, 14.54, 16.77], [1.53, 9.57, 16.63], [1.25, 4.31, 17.12], [1.71, -0.52, 16.83], [4.36, 17.19, 17.69], [4.44, 12.62, 17.37], [4.8, 7.47, 17.6], [4.25, 2.15, 17.68], [0.12, 14.77, 17.68], [0.35, 10.16, 17.57], [-0.09, 4.61, 17.98], [0.43, 0.01, 17.65], [7.02, 16.79, 17.83], [6.94, 11.88, 17.69], [7.4, 7.02, 17.59], [6.77, 1.38, 18.06], [2.83, 14.65, 17.58], [2.84, 9.18, 17.48], [2.59, 4.2, 18.05], [2.98, -0.81, 17.78], [8.12, 15.93, 18.61], [8.06, 11.11, 18.53], [7.96, 5.97, 18.68], [8.06, 0.71, 18.74], [3.85, 13.7, 18.41], [3.9, 8.5, 18.46], [3.62, 3.15, 18.77], [3.86, 18.4, 18.64], [5.21, 19.08, 19.16], [5.12, 14.41, 19.14], [4.84, 9.59, 19.19], [4.87, 3.87, 19.5], [0.82, 16.78, 19.08], [0.37, 12.27, 19.24], [0.66, 6.58, 19.42], [0.24, 1.91, 19.49], [7.43, 15.37, 19.94], [7.34, 10.22, 19.67], [6.75, 5.65, 19.7], [7.6, -0.41, 19.8], [2.94, 13.08, 19.57], [3.09, 7.66, 19.59], [2.8, 2.33, 19.89], [2.96, 17.95, 19.89], [5.27, 5.35, 12.3], [1.26, 18.5, 12.28], [7.42, 1.67, 1.98], [7.56, 5.67, 2.06], [7.48, 9.68, 2.05], [7.42, 13.76, 1.9], [7.38, 17.83, 1.78], [1.72, 1.57, 2.05], [1.77, 5.72, 2.18], [1.7, 9.76, 2.32], [1.76, 13.74, 2.08], [1.74, 17.78, 1.92], [4.57, 1.63, 2.06], [4.5, 5.69, 2.07], [4.72, 9.74, 2.19], [4.71, 13.74, 1.79], [4.66, 17.81, 1.84], [7.51, 3.66, 4.08], [7.45, 7.69, 4.11], [7.42, 11.8, 4.19], [7.45, 15.81, 4.0], [7.46, 19.85, 4.04], [1.69, 3.66, 4.16], [1.8, 7.73, 4.18], [1.78, 11.77, 4.2], [1.77, 15.8, 3.99], [1.69, 19.84, 4.06], [4.59, 3.65, 4.16], [4.62, 7.69, 4.09], [4.68, 11.76, 4.17], [4.61, 15.84, 4.07], [4.61, 19.86, 4.04], [7.5, 5.73, 6.15], [7.48, 9.79, 6.18], [7.46, 13.84, 6.16], [7.44, 17.82, 6.1], [7.5, 1.67, 6.1], [1.73, 5.75, 6.18], [1.76, 9.77, 6.19], [1.78, 13.79, 6.03], [1.75, 17.86, 5.91], [1.67, 1.66, 6.12], [4.62, 5.69, 6.15], [4.65, 9.76, 6.22], [4.62, 13.79, 6.04], [4.58, 17.91, 6.02], [4.61, 1.7, 6.08], [7.47, 7.79, 8.15], [7.48, 11.88, 8.21], [7.5, 15.86, 8.05], [7.48, 19.86, 8.06], [7.56, 3.71, 8.22], [1.79, 7.77, 8.13], [1.8, 11.81, 8.27], [3.43, 15.89, 9.01], [1.68, 19.9, 8.17], [1.72, 3.72, 8.28], [4.62, 7.75, 8.18], [4.62, 11.81, 8.21], [4.59, 19.95, 7.93], [4.56, 3.7, 8.1], [7.49, 9.73, 10.11], [10.41, 13.96, 9.98], [7.54, 17.87, 9.73], [7.39, 1.74, 10.03], [0.35, 7.7, 10.08], [1.8, 9.74, 10.01], [1.69, 17.99, 10.04], [1.81, 1.66, 10.0], [1.76, 5.71, 10.03], [4.65, 9.76, 10.03], [7.51, 14.0, 9.84], [5.93, 19.82, 10.05], [4.6, 1.69, 9.87], [4.7, 5.78, 9.97], [5.67, 16.02, 9.63], [7.42, 5.68, 10.16], [6.56, 13.25, 11.7]]}, "notes_on_the_results": {"doubts": ["The migration barrier in the easiest direction may be too high, as a route that might be lower wasn't finished.", "At the interface a lone Ni vacancy's lowest route passes through antisites in r²SCAN. Those weren't sought systematically beside the guest, so the guest's barrier may be too high, and its values don't compare with that vacancy's."]}, "run_times": ["search for forms and paths on the learned potential PET-MAD (319 atoms): 33,442 s on 16 vCPUs (AMD EPYC).", "r²SCAN relaxations of forms, paths and saddles in the DFT code, 38 runs (319 atoms): 377 to 4,328 s each on 16 vCPUs (AMD EPYC 9755, Intel Xeon, Intel Xeon 6975P-C, Intel Xeon Platinum 8488C).", "search for forms and paths on the learned potential PET-MAD, 10 runs (127 to 319 atoms): 3 to 1,553 s each on 8 vCPUs (AMD EPYC, Intel Xeon).", "r²SCAN single point, with a search for lower electronic states, in the DFT code, 13 runs (127 to 319 atoms): 40 to 130 s each on one H100.", "PBEsol stresses of the perfect crystal, for its lattice, in the DFT code (2 atoms): 5 s on 16 vCPUs (AMD EPYC).", "PBEsol single point, with a search for lower electronic states, in the DFT code, 5 runs (127 to 319 atoms): 22 to 46 s each on one H100.", "RPBE stresses of the perfect crystal, for its lattice, in the DFT code (2 atoms): 7 s on 16 vCPUs (AMD EPYC).", "RPBE single point, with a search for lower electronic states, in the DFT code, 5 runs (127 to 319 atoms): 22 to 51 s each on one H100.", "r²SCAN single point, with a search for lower electronic states, in the DFT code, 2 runs (128 to 320 atoms): 32 to 96 s each on one H200.", "PBEsol single point, with a search for lower electronic states, in the DFT code, 2 runs (128 to 320 atoms): 19 to 37 s each on one H200.", "RPBE single point, with a search for lower electronic states, in the DFT code, 2 runs (128 to 320 atoms): 20 to 40 s each on one H200.", "r²SCAN relaxations of forms, paths and saddles in the DFT code, 3 runs (127 atoms): 285 to 664 s each on 8 vCPUs (AMD EPYC, Intel Xeon)."]}